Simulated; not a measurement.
{"property": "local vibrational modes of a defect", "host": "zinc-blende GaAs", "formula": "GaAs", "defect": "As on a site of Ga paired with C on a site of As", "symbol": "As_Ga–C_As", "charge": "0", "space_group_of_the_host": "F-43m", "series": ["Local modes of C on a site of As paired with another defect, in zinc-blende GaAs", "Local modes of As_Ga–C_As in zinc-blende GaAs, by charge", "Local modes of As_Ga–C_As(0) across hosts"], "method": "Every value is calculated by DFT, and not measured, in the plane-wave PAW program VASP 6.6.1, and is in the meta-GGA r²SCAN unless it's under another method's name. The cell has 64 sites, on the lattice of r²SCAN in our DFT code, with a shifted 2×2×2 k-mesh, a cutoff of 500 eV and the PAW files As_GW, C_GW_new and Ga_d_GW. Each run began with a rough one in PBEsol. The form and spin that it starts from were the lowest at this charge in HSE06, in a search of many sites, shapes and spins in our DFT code, on an earlier build, in which this charge is stable for some Fermi levels. That leaves out states whose carrier spreads into the host's bands. Such a search misses a lower form in about 4% of cases. r²SCAN relaxed that start, and moved the light atom (C#1) by ±0.02 Å along three axes. The other force constants began as the perfect supercell's in r²SCAN, with guessed springs for new bonds. Those that a local mode needs were then calculated, by further moves along it, until at least 95% of it lay along calculated moves. That analysis is by our own code. To compare methods, r²SCAN, the screened hybrid HSE06 and the GGAs PBEsol and RPBE were each set to relax the defect in a cell of 64 sites with one k-point, and to move it there along the highest of those modes, up to three (only the highest of a degenerate set), allowing for a small change in their shape. All keep that one lattice. Each method's own would change its values. There is no dispersion term, spin–orbit coupling, temperature or zero-point expansion of the lattice.", "lab_check": "For modes of heavier atoms, r²SCAN passed a check against 45 measured lines in semiconductors, with none in an oxide. It found no mode for one. Its harmonic values of the rest were 2.0% off on average and 9% at worst, and its changes between defects in one host were 8% off, with the right sign in 269 of the 270 that were over 3%. HSE06 was about 2% off, and PBEsol and RPBE 3 to 4% too low. Over both H and heavier atoms, 45 isotope shifts were 4.6% off. Most of the measured lines were read in abstracts, reviews and tables, and no mode in a gap of the host's bands was among them.", "known_error": "No larger cell was tried in this host. In silicon, a cell of this size with this k-mesh mostly gave wavenumbers up to 3% lower than one of 216 sites, and another structure for H beside Pt or Ag. Harder PAW files at 950 eV changed 115 defects' modes by 0.5% on average and 7% at most. Moving every atom changed three defects' by at most 0.2%. A mode near a band's edge can count as local in one cell and not in another, and one can be missed if it's weakly localised, above all in a gap, or if it lies mostly on a displaced neighbour. Under 1,000 cm⁻¹ HSE06's values, which come from its forces, are now and then rough. ", "definitions": "A local mode here lies outside the perfect crystal's phonon bands (over 1% above their top, or in a gap and 2.5% clear of them), and has at least 30% of its kinetic energy on the light atoms and their neighbours. The defect's other atoms may have modes of their own, which are given apart, and only where they were calculated and lie over 2% above the bands. The point group is that of the atoms within about 3 Å of the defect, to 0.05 Å. Modes that it makes degenerate are given as one, at their mean, since the cell's shape and its k-points can split them, and can lower the point group too. Wavenumbers are harmonic unless they're called anharmonic, and are for each element's commonest isotope. Whether a mode shows in infrared absorption or Raman scattering isn't calculated. A light atom's force constants and own wavenumbers are with every other atom held, along its three principal axes, and aren't lines of a spectrum. Its quartiles are those of the wavenumbers among which its kinetic energy along that axis is shared once all atoms move. Inside the host's bands these are rough, since they rest mostly on the perfect crystal's force constants, and are no sharp lines. A small v is a vacancy.", "structure_in_r²SCAN": {"shape": "One As lies 0.42 Å from a 4-fold site of Ga, with 1 C at 2.06 Å and 3 As at 2.62 Å. One C lies on a 4-fold site of As, with 1 As at 2.06 Å and 3 Ga at 2.09 Å. Those two atoms are 2.06 Å apart.", "point_group": "C3v", "atoms_Å": {"C#1": "0.000 0.000 0.000", "As#2": "-1.191 1.191 1.190", "Ga#3": "1.198 -1.198 1.220", "Ga#4": "-1.220 -1.198 -1.198", "Ga#5": "1.197 1.221 -1.197"}, "largest_force_left_eV/Å": 0.009}, "electrons_in_r²SCAN": {"net_spin_μB": 1, "moments_in_the_atoms'_spheres_μB": {"C#1": 0.1, "As#2": 0.09}, "least_gap_within_one_spin_at_the_k_point_eV": 0.93, "energies_of_other_net_spins_above_it_unrelaxed_with_64_sites_and_one_k_point_eV": {"3 μB": 1.63}}, "top_of_the_host's_phonon_bands_in_r²SCAN": "285 cm⁻¹, from the force constants of a perfect cell of 216 sites. Those lack the long-range field of the longest longitudinal optical waves, which may lie higher, or in a gap. Without that field a gap among the optical bands can also close, and a mode in it then isn't listed.", "local_modes": [{"r²SCAN_wavenumber_cm⁻¹": 525, "degeneracy": 2, "split_in_this_cell_into_cm⁻¹": [526, 525], "lies": "84% above the host's phonon bands", "shares_of_its_kinetic_energy": {"C#1": 0.93}, "isotopes_in_r²SCAN": [{"change": "¹³C in place of ¹²C at C#1", "wavenumber_cm⁻¹": 506, "shift_cm⁻¹": -19.2}], "by_method_with_64_sites_and_one_k_point_cm⁻¹": {"r²SCAN": 517, "HSE06": 527, "PBEsol": 505, "RPBE": 519}, "methods'_range_as_%_of_their_mean": 4.2}, {"r²SCAN_wavenumber_cm⁻¹": 438, "degeneracy": 1, "lies": "54% above the host's phonon bands", "shares_of_its_kinetic_energy": {"C#1": 0.94}, "moves_for_a_longest_of_1": {"C#1": "0.58 -0.58 -0.58", "As#2": "-0.03 0.03 0.03"}, "changes_of_bonds_with_those_moves": {"C#1–As#2": 1.05, "C#1–Ga#3": -0.36, "C#1–Ga#4": -0.36, "C#1–Ga#5": -0.36}, "direction_of_C#1's_move": "0° from a ⟨111⟩ direction", "isotopes_in_r²SCAN": [{"change": "¹³C in place of ¹²C at C#1", "wavenumber_cm⁻¹": 422, "shift_cm⁻¹": -16.2}], "by_method_with_64_sites_and_one_k_point_cm⁻¹": {"r²SCAN": 442, "HSE06": 465, "PBEsol": 450, "RPBE": 454}, "methods'_range_as_%_of_their_mean": 5.0}], "light_atoms_in_r²SCAN": [{"atom": "C#1", "neighbours_Å": {"As#2": 2.062, "Ga#3": 2.087, "Ga#4": 2.087, "Ga#5": 2.087}, "principal_axes": [{"axis": "-0.42 0.39 -0.82", "force_constant_eV/Å²": 11.4, "own_wavenumber_cm⁻¹": 509, "quartiles_cm⁻¹": [530, 530, 530]}, {"axis": "0.70 0.72 -0.02", "force_constant_eV/Å²": 11.4, "own_wavenumber_cm⁻¹": 508, "quartiles_cm⁻¹": [520, 520, 520]}, {"axis": "0.58 -0.58 -0.58", "force_constant_eV/Å²": 8.04, "own_wavenumber_cm⁻¹": 427, "quartiles_cm⁻¹": [440, 440, 440]}]}], "bonds_by_method_with_64_sites_and_one_k_point_Å": {"C#1–As#2": {"r²SCAN": 2.059, "HSE06": 2.053, "PBEsol": 2.058, "RPBE": 2.062}}, "host_crystal": {"primitive_cell_Å": ["2.8340 -2.8341 0.0000", "-2.8340 0.0000 -2.8340", "2.8340 2.8341 0.0000"], "supercell_matrices": {"64 sites": [[2, 4, 2], [2, 0, 2], [2, 0, -2]]}}, "run_times": ["r²SCAN relaxation, force constants and local modes, in VASP, in the small cell, on a 2×2×2 k-mesh (64 atoms): 5,197 s on 32 vCPUs (AMD EPYC).", "r²SCAN relaxation and displacements, in VASP, in the small cell (64 atoms): 1,334 s on 32 vCPUs (AMD EPYC).", "HSE06 relaxation and displacements, in VASP, in the small cell (64 atoms): 3,147 s on 32 vCPUs (Intel Xeon).", "PBEsol relaxation and displacements, in VASP, in the small cell (64 atoms): 371 s on 32 vCPUs (AMD EPYC).", "RPBE relaxation and displacements, in VASP, in the small cell (64 atoms): 919 s on 32 vCPUs (AMD EPYC).", "r²SCAN single point at another spin, in VASP, in the small cell (64 atoms): 131 s on 32 vCPUs (Intel Xeon)."]}